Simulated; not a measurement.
{"title": "Ordered monolayers of R–SH (R = 12,12,12-trifluorododecyl) on bare anatase TiO₂(101)", "method": "Plane-wave PAW DFT in VASP 6.6.1, at 0 K with no vibrations. rev-vdW-DF2 relaxed the structures, and r²SCAN+rVV10, optB88-vdW and BEEF-vdW are single points on those. The three vdW-DFs use VASP's recommended PAW datasets at 500 eV, and r²SCAN+rVV10 harder ones at 600 eV. The single points have real-space projectors, a dipole correction and on a metal a finer mesh of k-points than the relaxations. Smearing is Gaussian, of 0.15 eV on a metal and otherwise 0.03, and energies are extrapolated to none. At each density, rigid molecules with extended chains were packed from random starts, the learned potential PET-MAD-S with D3 relaxed and varied the best of those, and DFT relaxed the lowest few. The free molecule is the lowest of up to four conformers, with its chain extended. A second search on the potential began from the lowest arrangements of the heads and their protons that it had found with ethyl tails.", "known_errors": "This kind of calculation missed our marks against measured monolayers, each of which was compared at its measured density, or else at the one with the lowest energy per molecule. For 33 layers the change of work function was off by 0.5 to 0.6 eV (69 to 87%, by the functional), mostly too negative, which is about as poor as guessing one value. Only 8 of those were measured from a clean face, and there rev-vdW-DF2 was off by 0.4 eV (56%). The tilts of 22 were off by 23° (109%), mostly too large. The thicknesses of 13 were off by 18%, and the densities of 18 by 19%, both mostly too small. The energies are unchecked. A second, harder search of 55 random layers found a packing over 0.1 eV lower for 3 of them, by up to 0.3 eV (16%). It moved their changes of work function, which depend strongly on the packing, by about 0.14 eV (12%) on average, and by up to 1.6 eV. Finer k-points moved 16 layers' energies by at most 0.02 eV (0.3% on average). The layer is a perfect crystal with at most three molecules in its cell, on a flat face. So small a cell can space the heads unevenly, which overstates a layer's crowding. A real layer has disordered chains, domains and pinholes, and may rebuild the face, as thiolates do on Cu, Ag and Au by binding adatoms. The search started from the stated form of the head, with acidic protons free to move, so another form may be lower. No barrier to forming the layer, or to its falling apart, was calculated. The energies leave out the entropy that a gas loses on binding, and any solvent, so they don't by themselves say which density forms. ", "face": {"name": "bare anatase TiO₂(101)", "made": "The slab was cut from the bulk crystal, with 4 corrugated layers, of which the lowest is held. Its back is bare and relaxed. It keeps the lattice constants of r²SCAN+rVV10, and was relaxed again in each layer's own cell."}, "molecule": {"formula": "C₁₂H₂₃F₃S", "smiles": "SCCCCCCCCCCCC(F)(F)F", "R": "12,12,12-trifluorododecyl"}, "equation": "R–SH → RS* + H*", "notation": "* marks what is on the face, and a negative energy is downhill from the clean face and the gas. The H* is on one of the face's anions. A tilt is from the face's normal, and the thickness runs from the clean face's highest atom to each molecule's highest, both other than H, and is averaged over the cell's molecules. The change of work function is that of the vacuum level over the face, against that under the slab. It leaves out band bending.", "layers": [{"molecules_per_nm²": 3.88, "area_per_molecule_Å²": 25.8, "molecules_in_the_cell": 3, "k_points": "2×3", "energy_of_the_equation_per_molecule_eV": {"rev-vdW-DF2": -1.69, "r²SCAN+rVV10": -1.8, "optB88-vdW": -2.2, "BEEF-vdW": -1.28}, "energy_per_area_in_rev-vdW-DF2_eV_per_nm²": -6.5, "change_of_work_function_eV": {"rev-vdW-DF2": 0.27, "r²SCAN+rVV10": 0.29, "optB88-vdW": 0.28, "BEEF-vdW": 0.32}, "tilt_of_each_tail_degrees": [44, 45, 46], "thickness_Å": 13.5, "gauche_bonds_within_the_cell's_tails": 0, "each_molecule's_bonds_to_the_face_Å": ["S–Ti 2.69", "S–Ti 2.50", "S–Ti 2.72"], "packings_relaxed_with_the_potential": 480, "DFT's_other_packings_above_it_eV_per_molecule": [0.05, 0.18], "notes_on_the_results": {"doubts": ["Protons moved as it relaxed. In each cell the molecules have given 1 to the face, where by the equation they give 3. The values are of the relaxed structure."]}}, {"molecules_per_nm²": 3.45, "area_per_molecule_Å²": 29.0, "molecules_in_the_cell": 2, "k_points": "2×2", "energy_of_the_equation_per_molecule_eV": {"rev-vdW-DF2": -1.71, "r²SCAN+rVV10": -1.77, "optB88-vdW": -2.21, "BEEF-vdW": -1.41}, "energy_per_area_in_rev-vdW-DF2_eV_per_nm²": -5.9, "change_of_work_function_eV": {"rev-vdW-DF2": -0.37, "r²SCAN+rVV10": -0.39, "optB88-vdW": -0.37, "BEEF-vdW": -0.36}, "tilt_of_each_tail_degrees": [50, 49], "thickness_Å": 12.8, "gauche_bonds_within_the_cell's_tails": 0, "each_molecule's_bonds_to_the_face_Å": ["S–Ti 2.79", "S–Ti 2.78"], "packings_relaxed_with_the_potential": 441, "DFT's_other_packings_above_it_eV_per_molecule": [0.0, 0.17], "doubts": ["Some of these results are doubtful; see the notes after them."], "notes_on_the_results": {"doubts": ["Protons moved as it relaxed. In each cell the molecules have given none to the face, where by the equation they give 2. The values are of the relaxed structure."]}}, {"molecules_per_nm²": 2.58, "area_per_molecule_Å²": 38.7, "molecules_in_the_cell": 1, "k_points": "3×3", "energy_of_the_equation_per_molecule_eV": {"rev-vdW-DF2": -1.82, "r²SCAN+rVV10": -1.93, "optB88-vdW": -2.33, "BEEF-vdW": -1.45}, "energy_per_area_in_rev-vdW-DF2_eV_per_nm²": -4.7, "change_of_work_function_eV": {"rev-vdW-DF2": -0.65, "r²SCAN+rVV10": -0.66, "optB88-vdW": -0.65, "BEEF-vdW": -0.64}, "tilt_of_each_tail_degrees": [63], "thickness_Å": 9.6, "gauche_bonds_within_the_cell's_tails": 0, "each_molecule's_bonds_to_the_face_Å": ["S–Ti 2.71"], "packings_relaxed_with_the_potential": 207, "DFT's_other_packings_above_it_eV_per_molecule": [0.08, 0.18], "doubts": ["Some of these results are doubtful; see the notes after them."], "notes_on_the_results": {"doubts": ["Protons moved as it relaxed. In each cell the molecules have given none to the face, where by the equation they give 1. The values are of the relaxed structure."]}}], "between_the_densities": {"molecules_per_nm²_with_the_lowest_energy_per_molecule": {"rev-vdW-DF2": 2.58, "r²SCAN+rVV10": 2.58, "optB88-vdW": 2.58, "BEEF-vdW": 2.58}, "one_density_is_within_0.05_eV_of_the_lowest_in_every_method": true, "energy_of_each_added_molecule_eV": {"from 2.58 to 3.45 per nm²": {"rev-vdW-DF2": -1.4, "r²SCAN+rVV10": -1.3, "optB88-vdW": -1.9, "BEEF-vdW": -1.3}, "from 3.45 to 3.88 per nm²": {"rev-vdW-DF2": -1.6, "r²SCAN+rVV10": -2.0, "optB88-vdW": -2.1, "BEEF-vdW": -0.3}}, "note": "An added molecule's energy is a small difference between two layers, which magnifies their errors several times."}, "structure_of_one_layer": {"molecules_per_nm²": 3.88, "cell_Å": [[-9.438, -5.124, 0.0], [5.663, -5.124, 0.0], [0.0, 0.0, 48.0]], "atoms_Å": ["O -1.89 -3.60 1.00 held", "Ti -1.89 -2.00 1.88 held", "O -5.66 -6.62 1.66 held", "O 3.77 -5.16 2.40 held", "Ti -1.89 -4.78 2.41 held", "O -1.89 -2.95 3.38 held", "O -5.66 -5.21 4.47", "Ti 1.89 -3.46 5.32", "O -5.66 -8.18 5.39", "O -7.55 -6.69 5.98", "Ti -5.66 -6.30 6.03", "O 1.88 -4.51 6.89", "O -5.67 -6.70 8.01", "Ti 1.88 -4.90 8.81", "O 3.77 -4.53 8.91", "O 1.89 -3.04 9.52", "Ti -5.65 -7.76 9.54", "O -5.66 -5.99 10.41", "O -5.63 -8.21 11.50", "Ti -5.71 -6.36 12.42", "O -7.57 -5.97 12.45", "O 1.93 -4.53 13.20", "Ti 3.80 -4.02 13.02", "O -5.71 -7.52 13.89", "O -5.66 -3.60 1.00 held", "Ti -0.00 -7.13 1.88 held", "O -0.00 -1.50 1.66 held", "O -0.00 -5.16 2.40 held", "Ti -5.66 -4.78 2.41 held", "O -0.00 -8.08 3.38 held", "O -0.00 -0.10 4.49", "Ti -1.88 -3.47 5.33", "O 0.00 -3.06 5.40", "O -1.89 -1.56 5.99", "Ti 0.00 -1.19 6.09", "O -1.88 -4.50 6.89", "O 0.00 -1.60 8.05", "Ti -1.88 -4.92 8.85", "O 0.00 -4.54 8.96", "O -1.88 -3.04 9.54", "Ti 0.00 -2.66 9.72", "O -0.02 -0.85 10.46", "O 0.01 -3.09 11.62", "Ti -0.00 -1.33 12.47", "O 3.78 -6.02 12.51", "O -1.89 -4.51 13.25", "Ti -0.01 -4.09 13.37", "O 0.07 -2.37 14.02", "O -3.78 -8.72 1.00 held", "Ti -3.78 -7.13 1.88 held", "O 1.89 -6.62 1.66 held", "O -3.78 -5.16 2.40 held", "Ti -3.78 -9.90 2.41 held", "O -3.78 -8.08 3.38 held", "O 1.89 -5.22 4.48", "Ti -5.66 -3.46 5.33", "O -3.77 -3.06 5.39", "O 0.00 -6.69 5.98", "Ti 1.89 -6.31 6.05", "O -5.66 -4.50 6.89", "O 1.88 -6.72 8.04", "Ti -5.67 -4.91 8.85", "O -3.77 -4.52 8.93", "O -0.00 -8.17 9.56", "Ti -3.77 -2.66 9.60", "O 1.91 -5.97 10.42", "O -3.74 -3.06 11.60", "Ti 1.89 -6.30 12.32", "O -0.00 -5.96 12.43", "O -5.69 -4.52 13.22", "Ti -3.79 -4.11 13.13", "O -3.91 -2.32 14.00", "O 1.89 -3.60 1.00 held", "Ti 1.89 -2.00 1.88 held", "O -1.89 -6.62 1.66 held", "O -7.55 -5.16 2.40 held", "Ti 1.89 -4.78 2.41 held", "O 1.89 -2.95 3.38 held", "O -1.89 -5.21 4.48", "Ti -3.77 -8.61 5.33", "O -1.89 -8.18 5.39", "O -3.78 -6.68 5.98", "Ti -1.90 -6.31 6.06", "O -3.77 -9.63 6.90", "O -1.87 -6.72 8.03", "Ti -3.78 -10.09 8.86", "O -7.55 -4.54 8.93", "O -3.78 -8.16 9.49", "Ti -1.91 -7.77 9.61", "O -1.91 -5.98 10.42", "O -1.93 -8.21 11.56", "Ti -1.86 -6.37 12.42", "O -3.79 -5.93 12.47", "O -3.80 -9.66 13.29", "Ti -7.60 -4.01 13.16", "O -1.89 -7.47 13.93", "S -3.77 -5.18 15.59", "C -4.28 -3.92 16.83", "C -3.10 -3.14 17.40", "C -3.54 -2.24 18.55", "C -2.37 -1.50 19.19", "C -2.78 -0.64 20.38", "C -1.62 0.12 21.02", "C -2.05 1.00 22.18", "C -0.90 1.78 22.83", "C -1.36 2.65 23.99", "C -0.22 3.37 24.70", "C -0.71 4.17 25.90", "C 0.39 4.92 26.61", "F -0.07 5.67 27.64", "F 1.35 4.09 27.10", "F 1.03 5.79 25.75", "H -4.81 -4.47 17.63", "H -5.01 -3.26 16.34", "H -2.63 -2.54 16.59", "H -2.33 -3.84 17.76", "H -4.30 -1.52 18.20", "H -4.05 -2.85 19.32", "H -1.60 -2.23 19.51", "H -1.88 -0.86 18.43", "H -3.26 -1.28 21.15", "H -3.56 0.08 20.07", "H -0.85 -0.61 21.36", "H -1.12 0.74 20.25", "H -2.82 1.71 21.84", "H -2.54 0.38 22.96", "H -0.13 1.07 23.19", "H -0.40 2.40 22.06", "H -1.90 2.02 24.73", "H -2.10 3.39 23.62", "H 0.54 2.64 25.03", "H 0.29 4.05 23.98", "H -1.47 4.92 25.61", "H -1.18 3.51 26.65", "S 0.09 -5.25 15.58", "C 1.45 -4.32 16.41", "C 0.97 -3.50 17.60", "C 2.11 -2.72 18.26", "C 1.68 -1.86 19.45", "C 2.82 -1.02 20.03", "C 2.39 -0.11 21.18", "C 3.56 0.68 21.79", "C 3.16 1.57 22.96", "C 4.36 2.30 23.58", "C 4.01 3.15 24.80", "C 5.25 3.84 25.36", "C 4.97 4.72 26.56", "F 6.09 5.39 26.96", "F 4.02 5.68 26.29", "F 4.52 4.01 27.63", "H 1.93 -3.66 15.66", "H 2.21 -5.06 16.72", "H 0.49 -4.17 18.34", "H 0.18 -2.81 17.26", "H 2.89 -3.44 18.61", "H 2.61 -2.08 17.51", "H 0.85 -1.18 19.14", "H 1.25 -2.50 20.24", "H 3.27 -0.41 19.22", "H 3.62 -1.70 20.38", "H 1.62 0.60 20.82", "H 1.91 -0.71 21.97", "H 4.34 -0.04 22.12", "H 4.03 1.29 21.00", "H 2.41 2.31 22.63", "H 2.67 0.96 23.74", "H 4.83 2.94 22.80", "H 5.13 1.56 23.86", "H 3.25 3.91 24.52", "H 3.55 2.52 25.58", "H 6.00 3.10 25.68", "H 5.72 4.49 24.60", "S 1.99 -0.03 15.63", "C 0.34 0.11 16.41", "C 0.11 1.52 16.94", "C 1.26 2.04 17.82", "C 0.83 3.14 18.79", "C 2.02 3.75 19.54", "C 1.61 4.76 20.61", "C 2.80 5.40 21.32", "C 2.40 6.38 22.43", "C 3.60 7.03 23.11", "C 3.23 7.99 24.23", "C 4.47 8.59 24.90", "C 4.16 9.46 26.08", "F 5.30 10.02 26.61", "F 3.34 10.52 25.75", "F 3.54 8.79 27.09", "H 0.32 -0.63 17.23", "H -0.41 -0.19 15.66", "H -0.83 1.48 17.54", "H -0.08 2.21 16.11", "H 1.69 1.20 18.40", "H 2.07 2.42 17.17", "H 0.29 3.93 18.23", "H 0.11 2.73 19.51", "H 2.69 4.24 18.81", "H 2.61 2.94 20.01", "H 0.98 5.55 20.15", "H 0.96 4.26 21.35", "H 3.43 4.60 21.76", "H 3.43 5.92 20.58", "H 1.75 7.17 22.00", "H 1.79 5.86 23.19", "H 4.21 7.56 22.35", "H 4.26 6.23 23.52", "H 2.59 8.80 23.83", "H 2.63 7.46 24.99", "H 5.13 7.79 25.26", "H 5.04 9.20 24.19", "H -4.48 -1.83 14.66", "H -2.42 -5.11 15.82", "H -7.60 -6.41 15.14"]}, "run_times": ["rev-vdW-DF2 relaxation of a molecule in VASP, with the learned potential PET-MAD-S choosing the steps, 2 runs (39 atoms): 361 to 436 s each on 32 vCPUs (AMD EPYC).", "single points of a molecule in VASP, in rev-vdW-DF2, optB88-vdW, BEEF-vdW (39 atoms): 687 s on 32 vCPUs (AMD EPYC).", "single points of a molecule in VASP, in r²SCAN+rVV10 (39 atoms): 349 s on 32 vCPUs (AMD EPYC).", "search over packings with the learned potential PET-MAD-S and D3, 12 runs (90 to 213 atoms): 786 to 2,616 s each on 32 vCPUs (AMD EPYC, Intel Xeon).", "rev-vdW-DF2 relaxation in VASP, with the learned potential PET-MAD-S choosing the steps, 15 runs (72 to 213 atoms): 385 to 6,584 s each on 32 vCPUs (AMD EPYC, Intel Xeon).", "single points in VASP, in rev-vdW-DF2, optB88-vdW, BEEF-vdW, 5 runs (72 to 213 atoms): 665 to 1,985 s each on 32 vCPUs (AMD EPYC, Intel Xeon).", "single points in VASP, in r²SCAN+rVV10, 6 runs (48 to 213 atoms): 847 to 5,257 s each on 32 vCPUs (AMD EPYC).", "single points in VASP, in rev-vdW-DF2, with spin, 3 runs (87 to 213 atoms): 682 to 2,125 s each on 32 vCPUs (AMD EPYC).", "search over packings with the learned potential PET-MAD-S and D3, 6 runs (57 to 87 atoms): 219 to 448 s each on 16 vCPUs (AMD EPYC, Intel Xeon).", "rev-vdW-DF2 relaxation in VASP, with the learned potential PET-MAD-S choosing the steps, 2 runs (48 atoms): 731 to 5,595 s each on 16 vCPUs (AMD EPYC).", "single points in VASP, in rev-vdW-DF2, optB88-vdW, BEEF-vdW (48 atoms): 981 s on 16 vCPUs (AMD EPYC)."]}